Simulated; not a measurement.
{"formula": "Zr5P2S4", "space_group": "R-3m", "property": "orbital make-up of the electronic states", "method": {"name": "r²SCAN+rVV10, with Löwdin's projections of the states", "program": "our DFT code", "known_error": "In our tests on 61 crystals, our DFT code and VASP agreed within 0.05 eV on a centre and 1 point on a share nine times in ten, but another choice of orbitals often changes a share by 10 to 60% of itself, and typically moves a centre by 0.1 eV, or by 0.3 for an early metal's d and 0.7 for a metal's p."}, "notes": ["Our DFT code projects the states on free atoms' orbitals, made orthogonal by Löwdin's method, and our own script averages over energy, so counts and shares are approximate.", "A shell's centre is the mean energy of the middle 80% of its filled states, over all its element's atoms, and its marks are the means around their 10% and 90% points. Its count includes its share of the bonds, so a formally empty shell has one too.", "Energies are from the Fermi level, and states are counted down to −17 eV. A shell may have gaps between its marks, so its centre is a mean and needn't be a level. Weight in a distant band can pull a mark far out, and the centre too.", "Densities of states are of both spins, and are converged to about 5%, except beside narrow peaks and in dips. Those at the Fermi level are averaged over about 0.1 eV, so beside a steep edge they take in its tail.", "The rest of the states lies in shells that aren't named, such as most elements' outer s, or in no orbital, as between the atoms. Most metals' empty p shells aren't projected on, so their neighbours' counts and shares take in part of that weight."], "values": {"filled_shells": {"Zr 4d": {"electrons_per_atom": 3.1, "centre_eV": -3.44, "lower_mark_eV": null, "upper_mark_eV": -0.4}, "P 3p": {"electrons_per_atom": 3.7, "centre_eV": -4.24, "lower_mark_eV": -5.7, "upper_mark_eV": -2.5}, "S 3p": {"electrons_per_atom": 4.5, "centre_eV": -4.32, "lower_mark_eV": -6.4, "upper_mark_eV": -2.2}}, "states_at_the_fermi_level_per_eV_per_atom": 0.29, "mean_states_per_eV_per_atom_in_ranges_from_the_fermi_level": {"−1.5 to 0 eV": 0.34, "−0.3 to 0 eV": 0.35, "0 to 0.3 eV": 0.28, "0 to 1.5 eV": 0.5}, "shares_at_the_fermi_level_percent": {"Zr 4d": 85, "S 3p": 7, "P 3p": 3, "the rest": 6}, "states_at_the_fermi_level_per_eV_per_atom_of_its_element": {"Zr 4d": 0.54, "P 3p": 0.042, "S 3p": 0.056}}, "structure": {"cell": {"a": 3.619, "c": 56.271}, "sites": [["Zr", "3a", 0, 0, 0], ["Zr", "6c", 0, 0, 0.0608], ["Zr", "6c", 0, 0, 0.4479], ["P", "6c", 0, 0, 0.2466], ["S", "6c", 0, 0, 0.1407], ["S", "6c", 0, 0, 0.3625]], "relaxed_in": "r²SCAN+rVV10", "starting_structure": "a guess, made by putting other elements into another crystal's structure, and relaxing or resizing it with learned potentials"}, "ground_state": {"method": "r²SCAN+rVV10", "program": "our DFT code", "energy_above_hull_meV_per_atom": 84, "magnetic_order": "none"}, "notes_on_the_results": {"notes": ["Part of Zr 4d lies far down, among the s bands, which pull its lower mark down to −9.0 eV, so that isn't given as a value.", "Within 1.5 eV of the Fermi level the density of states, per eV and atom and averaged over about 0.1 eV, is highest (0.82) at the upper end of that range. Within 1.5 eV of the Fermi level it is lowest (0.13) at the lower end of that range."]}, "run_times": {"this_property": ["Our DFT code, r²SCAN+rVV10 single point with density of states (11 atoms, 11×11×11 k-mesh, 21×21×21 k-mesh for the density of states): 2.3 min on 16 vCPUs (Intel Xeon)."]}}